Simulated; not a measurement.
{"material": "P6₃/mmc MoS₂(0001) on Fm-3m CeO₂(111)", "family": "junctions of semiconductors and insulators", "design": {"substrate": "CeO2", "film": "MoS2", "fit": 1}, "method": "One abrupt interface between two stoichiometric slabs in vacuum, at 0 K, with the film strained to the substrate. Indices are on the axes of each space group's standard setting. Each crystal was relaxed beforehand in r²SCAN+rVV10 in VASP. The learned potential PET-MAD ranked its faces and endings, and with D3 chose the arrangement, and but for magnetic metals and some other magnets set the film's thinning and inner displacements and each slab's far face, which DFT holds as they are. r²SCAN+rVV10 in our DFT code (PAW, 480 eV, dipole correction) relaxed up to 6 Å on each side of the interface, and the same atoms of each slab alone, for up to three pairs of endings. The values are those of the pair with the highest work of separation less the cost of its two cuts, which is the potential's less what the bare slabs gain in DFT. Band edges are those of the unstrained bulk crystals in HSE06, plus any spin–orbit shift from r²SCAN in VASP, lined up by the atoms' potentials in each slab's middle, and followed to the interface along any field there.", "check_against_measurements": {"summary": "The valence offsets were compared with published measurements on 103 pairs, whatever face was measured, and the conduction offsets on 40, many of them derived from measured gaps. They were 0.91 and 0.93 eV off (root mean square). Half of the valence offsets were within 0.38 eV, but 19 missed by over 1 eV, and the worst by 3.9 eV. Sorted afterwards, those with a face that is said to be made neutral by a partly filled plane, or with a warning of a field, did no better than predicting no change, and those with a gap of over 6 eV were about 1.2 eV off. The work and the dipole are unchecked. About a fifth of the library was added after this comparison: most of its magnets, ordered alloys and semimetals, every crystal of over 24 atoms, and those with Pr, Nd or a noble gas.", "properties": {"valence offset": {"bar": "missed, with a mean error in a change of 0.92 eV, against a bar of 0.35 and 1.76 for predicting no change", "least_change_taken_as_resolved": "0.95 eV"}, "conduction offset": {"bar": "missed, with a mean error in a change of 0.70 eV, against a bar of 0.35 and 1.42 for predicting no change", "least_change_taken_as_resolved": "0.95 eV"}}}, "warnings": ["Nothing tests how far the two crystals would react in time, or whether this interface could be grown. Other faces, endings or oxygen contents can give very different values."], "caution": "Some of these results are doubtful; see the notes after them.", "substrate": {"formula": "CeO2", "space_group": "Fm-3m", "lattice_lengths_A": [5.422, 5.422, 5.422], "face": "(111)", "cells_in_the_ending": 1, "outer_planes_before_relaxing": "O, Ce at 0.8 Å, O at 1.6 Å", "on_the_relaxed_bare_face": "each element's outermost atom lies at a depth of 0.0 Å for O and 0.8 Å for Ce", "hse06_gap_eV": 3.48, "r2scan_rvv10_gap_without_spin_orbit_coupling_eV": 2.23, "spin_orbit_coupling_included": true, "bare_ionisation_energy_eV": 7.22, "bare_electron_affinity_eV": 3.74}, "film": {"formula": "MoS2", "space_group": "P6_3/mmc", "lattice_lengths_A": [3.175, 3.175, 12.402], "face": "(0001)", "cells_in_the_ending": 1, "outer_planes_before_relaxing": "S, Mo at 1.6 Å", "on_the_relaxed_bare_face": "each element's outermost atom lies at a depth of 0.0 Å for S and 1.5 Å for Mo", "note": "The lattice lengths are the unstrained crystal's, and the bare levels the strained film's.", "hse06_gap_eV": 1.45, "r2scan_rvv10_gap_without_spin_orbit_coupling_eV": 1.01, "spin_orbit_coupling_included": true, "bare_ionisation_energy_eV": 5.95, "bare_electron_affinity_eV": 4.5}, "fit": "4 cells of MoS₂(0001) on 3 of CeO₂(111), with [2-1-10] along [1-21], in 38.2 Å² and 102 atoms; the film is strained by +4.6% and +4.6% in the plane and −1.8% along its normal", "values": {"valence_offset_eV": 1.33, "conduction_offset_eV": -0.7, "work_of_separation_J_per_m2": 0.36, "shortest_distance_across_A": 2.95, "interface_dipole_eV": 0.06, "alignment": "straddling (type I), with the lower conduction edge in MoS₂ and the higher valence edge in MoS₂"}, "standard_errors": {}, "definitions": {"valence_offset_eV": "The film's valence edge less the substrate's.", "conduction_offset_eV": "The film's conduction edge less the substrate's.", "work_of_separation_J_per_m2": "The energy to part the interface into two relaxed slabs, with the film still strained.", "shortest_distance_across_A": "The shortest distance between an atom of the substrate and one of the film.", "interface_dipole_eV": "How far joining raises the film's levels against the substrate's, from where a common vacuum level puts them."}, "search": ["the learned potential PET-MAD, with D3's dispersion, relaxed 32 placings, and has a work of separation of 0.54 J/m² for this one", "CeO₂ ends, before relaxing and in one cell of its face, in O, Ce at 0.8 Å, O at 1.6 Å", "MoS₂ ends, before relaxing and in one cell of its face, in S, Mo at 1.6 Å"], "other_endings": [], "bonding": "shortest distance across 2.95 Å (S–O, the film's atom first); contacts within 1.17 times their covalent radii and 0.7 Å of both atoms' shortest: none", "structure": {"cell_A": [[0.0, 6.641, 0.0], [-5.751, -3.32, 0.0], [0.0, 0.0, 56.0]], "symbols": "O Ce O O Ce O O Ce O O Ce O O Ce O O Ce O O Ce O O Ce O O Ce O O Ce O O Ce O O Ce O O Ce O O Ce O O Ce O O Ce O O Ce O O Ce O S Mo S S Mo S S Mo S S Mo S S Mo S S Mo S S Mo S S Mo S S Mo S S Mo S S Mo S S Mo S S Mo S S Mo S S Mo S S Mo S", "substrate_atoms": 54, "positions_from_the_learned_potential_A": [[-3.83, 0.0, 7.44], [-1.92, 1.11, 8.2], [-3.83, 2.21, 8.99], [-1.92, 1.11, 10.51], [-3.84, 2.22, 11.31], [-3.83, -0.0, 12.09], [-3.83, 2.21, 13.65], [-3.83, 0.0, 14.43], [-1.92, 1.11, 15.21], [-3.83, 0.0, 16.78], [-1.92, 1.11, 17.56], [-3.83, 2.21, 18.34], [-1.92, 1.11, 19.9], [-3.84, 2.21, 20.68], [-3.83, 0.0, 21.46], [-3.84, 2.21, 23.0], [-3.86, -0.01, 23.8], [-1.87, 1.14, 24.5], [-5.75, 3.32, 7.44], [-3.83, 4.43, 8.2], [-5.75, -1.11, 8.99], [-3.83, -2.21, 10.51], [-0.0, 2.22, 11.31], [-5.75, 3.32, 12.09], [0.0, 2.21, 13.65], [-0.0, 0.0, 14.43], [-3.83, 4.43, 15.21], [-0.0, 0.0, 16.78], [-3.83, -2.21, 17.56], [0.0, 2.21, 18.34], [-3.84, 4.43, 19.9], [-5.75, -1.1, 20.68], [-0.0, 6.63, 21.47], [-5.74, -1.1, 22.95], [-5.74, -3.31, 23.79], [-3.89, -2.2, 24.51], [-1.91, 3.32, 7.44], [-5.75, 1.11, 8.2], [-1.92, 5.54, 8.99], [-5.75, 1.11, 10.51], [-1.92, -1.1, 11.31], [-1.92, 3.32, 12.09], [-1.92, 5.53, 13.65], [-1.92, 3.32, 14.43], [-5.75, 1.11, 15.21], [-1.92, 3.32, 16.78], [0.0, 4.43, 17.56], [-1.92, 5.53, 18.34], [-5.75, 1.1, 19.9], [-1.92, -1.11, 20.69], [-1.92, 3.32, 21.46], [-1.92, 5.53, 23.0], [-1.9, 3.31, 23.79], [-0.0, 4.38, 24.51], [-4.55, -2.6, 48.56], [-5.5, -0.94, 47.04], [-4.55, -2.59, 45.53], [-5.5, -0.94, 42.49], [-4.55, -2.6, 40.97], [-5.5, -0.94, 39.45], [-4.55, -2.6, 36.4], [-5.5, -0.94, 34.88], [-4.55, -2.6, 33.37], [-5.5, -0.93, 30.34], [-4.54, -2.59, 28.81], [-5.5, -0.94, 27.3], [-4.55, 0.72, 48.56], [-5.5, 2.38, 47.04], [-4.55, 0.73, 45.53], [-5.5, 2.38, 42.49], [-4.55, 0.72, 40.97], [-5.5, 2.38, 39.45], [-4.55, 0.72, 36.4], [-5.5, 2.38, 34.88], [-4.55, 0.72, 33.37], [-5.5, 2.39, 30.33], [-4.55, 0.73, 28.82], [-5.5, 2.41, 27.3], [-1.67, -0.94, 48.56], [-2.63, 0.72, 47.04], [-1.67, -0.93, 45.53], [-2.63, 0.72, 42.49], [-1.67, -0.94, 40.97], [-2.63, 0.72, 39.45], [-1.67, -0.94, 36.4], [-2.63, 0.72, 34.88], [-1.67, -0.94, 33.37], [-2.63, 0.72, 30.34], [-1.67, -0.93, 28.82], [-2.65, 0.71, 27.32], [-1.67, 2.38, 48.56], [-2.63, 4.04, 47.04], [-1.67, 2.39, 45.53], [-2.63, 4.04, 42.49], [-1.67, 2.38, 40.97], [-2.63, 4.04, 39.45], [-1.67, 2.38, 36.4], [-2.63, 4.04, 34.88], [-1.67, 2.38, 33.37], [-2.62, 4.04, 30.33], [-1.67, 2.38, 28.82], [-2.61, 4.04, 27.3]], "relaxed_positions_A": [[-3.83, 0.0, 7.44], [-1.92, 1.11, 8.2], [-3.83, 2.21, 8.99], [-1.92, 1.11, 10.51], [-3.84, 2.22, 11.31], [-3.83, -0.0, 12.09], [-3.83, 2.21, 13.65], [-3.83, 0.0, 14.43], [-1.92, 1.11, 15.21], [-3.83, 0.0, 16.78], [-1.92, 1.11, 17.56], [-3.83, 2.21, 18.34], [-1.92, 1.11, 19.91], [-3.83, 2.21, 20.69], [-3.83, 0.0, 21.48], [-3.83, 2.21, 23.02], [-3.84, -0.01, 23.79], [-1.88, 1.12, 24.52], [-5.75, 3.32, 7.44], [-3.83, 4.43, 8.2], [-5.75, -1.11, 8.99], [-3.83, -2.21, 10.51], [-0.0, 2.22, 11.31], [-5.75, 3.32, 12.09], [0.0, 2.21, 13.65], [0.0, 0.0, 14.43], [-3.83, 4.43, 15.21], [0.0, 0.0, 16.78], [-3.83, -2.21, 17.56], [0.0, 2.21, 18.34], [-3.83, 4.43, 19.91], [-5.75, -1.11, 20.68], [0.0, 6.64, 21.49], [-5.74, -1.1, 22.98], [-5.75, -3.32, 23.8], [-3.86, -2.2, 24.54], [-1.91, 3.32, 7.44], [-5.75, 1.11, 8.2], [-1.92, 5.54, 8.99], [-5.75, 1.11, 10.51], [-1.92, -1.1, 11.31], [-1.92, 3.32, 12.09], [-1.92, 5.53, 13.65], [-1.92, 3.32, 14.43], [-5.75, 1.11, 15.21], [-1.92, 3.32, 16.78], [0.0, 4.43, 17.56], [-1.92, 5.53, 18.34], [-5.75, 1.11, 19.91], [-1.92, -1.11, 20.69], [-1.92, 3.32, 21.48], [-1.92, 5.53, 23.01], [-1.91, 3.32, 23.79], [-0.01, 4.4, 24.54], [-4.55, -2.6, 48.61], [-5.51, -0.93, 47.09], [-4.55, -2.59, 45.58], [-5.51, -0.94, 42.54], [-4.55, -2.6, 41.02], [-5.51, -0.94, 39.5], [-4.55, -2.6, 36.45], [-5.51, -0.94, 34.93], [-4.55, -2.6, 33.42], [-5.52, -0.95, 30.35], [-4.55, -2.6, 28.83], [-5.52, -0.95, 27.32], [-4.55, 0.73, 48.61], [-5.51, 2.39, 47.09], [-4.55, 0.73, 45.58], [-5.51, 2.38, 42.54], [-4.55, 0.72, 41.02], [-5.51, 2.38, 39.5], [-4.55, 0.72, 36.45], [-5.51, 2.38, 34.93], [-4.55, 0.72, 33.42], [-5.52, 2.39, 30.34], [-4.57, 0.72, 28.84], [-5.51, 2.41, 27.32], [-1.67, -0.93, 48.61], [-2.63, 0.73, 47.09], [-1.67, -0.93, 45.58], [-2.63, 0.72, 42.54], [-1.67, -0.94, 41.02], [-2.63, 0.72, 39.5], [-1.67, -0.94, 36.45], [-2.63, 0.72, 34.93], [-1.67, -0.94, 33.42], [-2.65, 0.71, 30.35], [-1.68, -0.94, 28.84], [-2.67, 0.7, 27.34], [-1.67, 2.39, 48.61], [-2.63, 4.05, 47.09], [-1.67, 2.39, 45.58], [-2.63, 4.04, 42.54], [-1.67, 2.38, 41.02], [-2.63, 4.04, 39.5], [-1.67, 2.38, 36.45], [-2.63, 4.04, 34.93], [-1.67, 2.38, 33.42], [-2.63, 4.03, 30.34], [-1.68, 2.37, 28.84], [-2.62, 4.02, 27.32]], "largest_force_eV_per_A": 0.046}, "notes_on_the_results": {"warnings": ["Alone, the slab of MoS₂ has states deep in its gap, as a face that isn't fully reconstructed does. Its bare levels, the dipole and the work may therefore be far from a real surface's, and so may the line-up where the crystals hardly bond."]}, "run_times": ["structure search with the learned potential PET-MAD and D3 (102 atoms): 117 s on 16 vCPUs (AMD EPYC).", "r²SCAN+rVV10 potentials and edges of a bulk crystal in our DFT code (3 atoms): 14 s on 16 vCPUs (AMD EPYC).", "HSE06 band edges of a bulk crystal in our DFT code (3 atoms): 74 s on 16 vCPUs (AMD EPYC).", "r²SCAN+rVV10 potentials and edges of a bulk crystal in our DFT code (6 atoms): 5 s on 16 vCPUs (Intel Xeon).", "HSE06 band edges of a bulk crystal in our DFT code (6 atoms): 6 s on 16 vCPUs (AMD EPYC).", "r²SCAN+rVV10 relaxation of a slab in our DFT code, 2 runs (54 to 102 atoms): 330 to 2,140 s each on 16 vCPUs (AMD EPYC).", "r²SCAN+rVV10 single point of a slab in our DFT code, 2 runs (54 to 102 atoms): 126 to 539 s each on 16 vCPUs (AMD EPYC).", "r²SCAN+rVV10 relaxation of a slab in our DFT code (48 atoms): 29 s on 16 vCPUs (AMD EPYC).", "r²SCAN+rVV10 single point of a slab in our DFT code (48 atoms): 10 s on 16 vCPUs (AMD EPYC)."]}